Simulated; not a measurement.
{"reaction": "Ga(CH3)3 + (CH3)2NNH2 → Ga(CH3N(CH3)NH)(CH3)2 + CH4", "what": "Protolysis in the gas: the CH3N(CH3)NH of (CH3)2NNH2 takes the place of CH3 on Ga, and that leaves with its H.", "about": "One reaction of two uncharged molecules in the gas. The first is a precursor for atomic layer or chemical vapour deposition, a fragment of one or the product of its earlier exchanges, and the other a co-reactant, etchant, by-product or radical that it may meet. Such reactions run where doses overlap, and are only analogues of those on a surface. The reaction was listed by rule, so the same pair may react faster in another way, and its molecules may never have been made. Each is taken as a monomer, though some, such as BH3 and many of Al's, dimerise. Formulas show which atoms are joined, and no multiple bonds.", "method": {"program": "PySCF 2.15.1, in Gaussian basis sets with density fitting. Elements beyond Kr have scalar-relativistic core potentials, and lighter ones no relativity.", "search": "The learned potential OrbMol-v2 searched each molecule's shapes, conformers and spins. It sought the path from random guesses with the bonds half made, and by drawing the free molecules together, and followed each saddle down on both sides. Isomers of one complex are taken to interconvert freely.", "structures": "The lowest few forms of each molecule and the lowest path's saddles were relaxed in ωB97X-D3(BJ), in def2-TZVP with def2-SVP on C and H. So were that path's intermediates, and the reactants' complex and the deepest one where the potential binds them by over 34 kJ/mol, in one whole spin. That functional also gave the harmonic vibrations (by finite differences), the dipoles, the Mayer bond orders and the Hirshfeld charges, whose free atoms are spherical, spin-restricted Hartree–Fock ones.", "energies": "Single points on those structures in def2-TZVPD, with no counterpoise correction. ωB97M-V is the main method, and each molecule has the spin that is lowest in it. Open shells are unrestricted, and so is a singlet saddle, pair's complex or molecule with a partly filled d shell, where ωB97X-D3(BJ) finds that lower. Those states were tested for stability only in that functional, from which the others start. The d⁰ molecules of Cr, Ru and Os were tested too, unless a doubt says otherwise, but are taken as open shells only where all four functionals prefer that by 8 kJ/mol or more, since exact exchange favours it. Other singlet molecules are restricted and untested. r²SCAN has no exact exchange, and usually puts barriers too low. Spin–orbit coupling is left out, but for the levels of free O, OH and halogen atoms, which are from separate first-order PBE0 runs in our DFT code.", "CCSD(T)": "On restricted Hartree–Fock orbitals with a frozen core, in def2-TZVPP, plus MP2's change on going to def2-QZVPP. It isn't extrapolated to a complete basis. Transition metals' outer s and p shells, and the d shells of Ga to Br and In to I, are correlated in these valence bases with no counterpoise correction, which overbinds their saddles and complexes (by up to 26 kJ/mol, or 39%, in a few tests in MP2).", "thermal_terms": "Ideal gases at 1 bar, of rigid rotors with unscaled harmonic vibrations, each in one conformer. The entropy of modes under about 100 cm⁻¹ is damped by Grimme's formula. All the methods share these terms.", "rates": "Transition-state theory from the free reactants over each saddle, with Eckart's tunnelling. That is in series with their meeting, as hard spheres 5 Å across, and with the products' parting, by detailed balance with such a meeting (or for a single product, with its falling apart at kT/h). They're forward rates, in the limit of high pressure, with any complex in a steady state. An error of 10 kJ/mol changes one eightfold at 300 °C. The shared entropies' error can be tenfold too, and isn't in the spread."}, "known_errors": ["Against measurements on small molecules, ωB97M-V missed three of our five marks. Its reaction enthalpies are off by 7 kJ/mol on average (8%) in 27 cases with no transition metal, which passed, and by 20 (24%) in 14 with one, which missed. Its 16 rates of abstraction are off threefold on average, which passed. Its 12 other rates are off twentyfold, and their changes between like cases by 106%, which missed. The worst are its only two of transition metals: Ti(NMe2)4 with NH3 is ten million times too slow, for no known reason, and Fe(CO)4 with H2, which changes spin, 20,000 times too fast. Its 20 activation energies are off by 7 kJ/mol (42%), which missed. In that order CCSD(T), which lacks that Ti case, is off by 6%, 16%, elevenfold, eightfold and 21%. Four more cases have no calculated rate. Nearly all the rates are of silanes and germanes, and none is of Mo, W, Ru, Rh or Ir, nor of an exchange between centres, a silylation, an addition to an oxo or a transfer of O.", "In 47 random cases with a rate, most of them small, a separate search from other random starts gave one over ten times higher in 1 (2%), by 300,000 times, and over ten times lower in 2.", "DFT refines only the potential's lowest saddle for a stage, unless that fails. "], "molecules": {"Ga(CH3)3": {"spin": "singlet", "reacting_bonds": ["Ga–C 1.97 Å, order 1.03"], "charges_e": ["Ga +0.52"], "dipole_D": 0.0, "symmetry_number": 6}, "(CH3)2NNH2": {"spin": "singlet", "reacting_bonds": ["H–N 1.01 Å, order 0.99"], "dipole_D": 1.7, "symmetry_number": 1}, "Ga(CH3N(CH3)NH)(CH3)2": {"spin": "singlet", "reacting_bonds": ["Ga–N 1.83 Å, order 1.11"], "charges_e": ["Ga +0.51"], "dipole_D": 0.69, "symmetry_number": 1}, "CH4": {"spin": "singlet", "reacting_bonds": ["H–C 1.10 Å, order 1.00"], "dipole_D": 0.0, "symmetry_number": 12}}, "reaction_enthalpy_at_298_K_kJ_mol": {"ωB97M-V": -69.9, "PW6B95-D3(BJ)": -72.1, "PBE0-D3(BJ)": -68.3, "r²SCAN-D4": -75.1, "CCSD(T)": -75.3, "range": "7.0 kJ/mol, 10% of their mean size", "signs": "agree"}, "of_which_zero_point_kJ_mol": -2.4, "reaction_entropy_at_298_K_J_mol_K": -36.7, "ωB97M-V_reaction_free_energy_at_1_bar_kJ_mol": {"100 °C": -55.8, "200 °C": -51.6, "300 °C": -47.3, "400 °C": -42.9}, "paths": [{"whole_spin": "singlet", "tries": 128, "path": "The lowest found. A lower one may exist.", "stages": [{"saddle_between": "the reactants' complex and the products' complex, by descents on the potential, whose saddle is like this one", "imaginary_mode_cm-1": "1544i", "enthalpy_over_the_free_reactants_at_298_K_kJ_mol": {"ωB97M-V": 57.2, "PW6B95-D3(BJ)": 58.7, "PBE0-D3(BJ)": 45.8, "r²SCAN-D4": 36.3, "CCSD(T)": 53.3, "range": "22.4 kJ/mol, 45% of their mean size", "signs": "agree"}, "of_which_zero_point_kJ_mol": -6.0, "entropy_at_298_K_J_mol_K": -180.3, "parting": ["Ga–C 2.25 Å, order 0.52", "H–N 1.33 Å, order 0.37"], "forming": ["Ga–N 2.01 Å, order 0.58; summed over that group's 2 donor atoms, 0.60", "H–C 1.42 Å, order 0.49"], "other_bonds_between_the_two": ["Ga–H 1.86 Å, order 0.14"], "charge_on_the_first_reactants_atoms_e": 0.0, "structure_Å": "Ga 0.00 0.00 0.00; C 0.89 -2.02 0.43; H 1.64 -2.20 1.21; H 0.96 -2.81 -0.34; H -0.09 -2.17 0.92; C -1.52 -0.27 -1.21; H -1.19 -0.75 -2.14; H -2.29 -0.91 -0.74; H -2.01 0.69 -1.47; C 0.08 0.99 1.70; H 1.07 0.89 2.17; H -0.12 2.06 1.54; H -0.67 0.62 2.41; C 1.36 1.11 -3.07; H 0.36 1.42 -2.73; H 1.31 0.90 -4.14; H 2.07 1.96 -2.90; N 1.76 -0.09 -2.35; C 3.06 -0.58 -2.78; H 3.87 0.16 -2.60; H 3.30 -1.51 -2.24; H 3.02 -0.80 -3.86; N 1.77 0.14 -0.95; H 1.56 -0.99 -0.27; H 2.47 0.83 -0.67"}], "lowest_complexes_found": [{"what": "the reactants' complex", "enthalpy_over_the_free_reactants_at_298_K_kJ_mol": {"ωB97M-V": -86.3, "PW6B95-D3(BJ)": -77.4, "PBE0-D3(BJ)": -81.3, "r²SCAN-D4": -87.3, "range": "9.9 kJ/mol, 12% of their mean size", "signs": "agree"}, "entropy_at_298_K_J_mol_K": -182.7, "parting": ["Ga–C 2.00 Å, order 1.00", "H–N 1.01 Å, order 0.98"], "forming": ["Ga–N 2.19 Å, order 0.33", "H–C 2.52 Å, order 0.03"], "charge_on_the_first_reactants_atoms_e": -0.27}]}], "rates": {"°C": [100, 200, 300, 400], "log10_rate_constant_cm3_per_molecule_and_s": {"ωB97M-V": [-23.0, -21.5, -20.4, -19.5], "PW6B95-D3(BJ)": [-23.2, -21.7, -20.5, -19.7], "PBE0-D3(BJ)": [-21.5, -20.3, -19.3, -18.7], "r²SCAN-D4": [-20.2, -19.2, -18.5, -17.9], "CCSD(T)": [-22.5, -21.1, -20.0, -19.2], "range": [3.0, 2.5, 2.0, 1.8]}, "ωB97M-V_log10_chance_per_collision": [-13.6, -12.1, -11.0, -10.2], "ωB97M-V_limited_at_300_°C_by": "a saddle", "ωB97M-V_tunnelling_factor_at_the_highest_saddle": [6.4, 2.9, 2.0, 1.6]}, "run_times": ["search over shapes, conformers and spins, with the learned potential OrbMol-v2, 4 runs (5 to 20 atoms): 9 to 83 s each on 4 vCPUs (AMD EPYC, Intel Xeon).", "ωB97X-D3(BJ) relaxations and vibrations, and single points in four functionals, in PySCF, 3 runs (5 to 13 atoms): 15 to 341 s each on 4 vCPUs (AMD EPYC, Intel Xeon).", "ωB97X-D3(BJ) relaxations and vibrations, and single points in four functionals, in PySCF (20 atoms): 929 s on 8 vCPUs (AMD EPYC).", "search for a reaction's path, with the learned potential OrbMol-v2, 2 runs (25 atoms): 873 to 1,094 s each on 16 vCPUs (AMD EPYC).", "ωB97X-D3(BJ) saddle search and vibrations, and single points in four functionals, in PySCF (25 atoms): 1,826 s on 8 vCPUs (AMD EPYC).", "ωB97X-D3(BJ) relaxation of a complex, its vibrations, and single points in four functionals, in PySCF (25 atoms): 1,796 s on 8 vCPUs (AMD EPYC).", "CCSD(T) in a triple-zeta basis, and MP2 in that and a quadruple-zeta one, in PySCF, 2 runs (20 to 25 atoms): 2,784 to 5,664 s each on 32 vCPUs (AMD EPYC, Intel Xeon).", "CCSD(T) in a triple-zeta basis, and MP2 in that and a quadruple-zeta one, in PySCF, 2 runs (12 to 13 atoms): 357 to 567 s each on 8 vCPUs (AMD EPYC, Intel Xeon).", "CCSD(T) in a triple-zeta basis, and MP2 in that and a quadruple-zeta one, in PySCF (5 atoms): 7 s on 4 vCPUs (AMD EPYC)."]}